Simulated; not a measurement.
{"title": "Fe dissolved in ordered Ta₄N₃", "series": ["Fe in conducting nitrides, between the sites", "Fe in conducting nitrides, on a metal's site", "Fe in conducting nitrides, on a non-metal's site", "Guests in ordered Ta₄N₃, between the sites", "Guests in ordered Ta₄N₃, on the N site", "Guests in ordered Ta₄N₃, on the Ta site"], "method": "Plane-wave PAW DFT in our DFT code, in a neutral periodic cell of the ideal crystal, of fixed size, at 0 K, with no zero-point energy or spin–orbit coupling. The learned potential PET-MAD-S 1.6 proposed starting structures, and gives none of the values. r²SCAN relaxed them with quicker settings: a 2×2×2 k-mesh, a smearing of 0.2 eV, coarser grids, larger cores for a host's late metals, and plane waves that fade out around 390 eV. r²SCAN's energies are single points at those structures, on a 6×6×6 mesh (interpolated from a coarser one) with that cutoff at 510 eV and a search for lower electronic and magnetic states, and are extrapolated from a smearing of 0.1 eV to none. PBEsol, RPBE and optB86b-vdW gave single points on the coarse mesh, with spin only where r²SCAN has moments and with those structures stretched to each one's own lattice, and take r²SCAN's correction for the mesh. Tantalum has 13 valence electrons.", "definitions": "A solution energy is that of putting one guest atom in the crystal, and is positive where that costs energy. The guest comes from body-centred cubic Fe, whose atoms' moments, in μB, are 2.6 in r²SCAN, 2.1 in PBEsol, 2.2 in RPBE and 2.1 in optB86b-vdW. A removed host atom joins its own pure element (body-centred cubic Ta; N₂ gas), so energies for different sites aren't for one equilibrium. A relaxation volume is by how much the defect would swell the crystal at a fixed shape (which the bulk modulus also assumes), from the cell's pressure. The strain energy is roughly what that swelling would take off the solution energy, and hasn't been taken off.", "known_errors": "These solution energies haven't been checked against measurements. In tests, a final mesh 1.6 times as dense moved 9 solution energies by 0.03 eV on average (0.9% of their size, and 0.06 eV at most). Cells of twice the size moved 15 solution energies by 0.05 eV on average (1.4% of their size, and 0.19 eV at most). VASP in our DFT code's place moved 9 solution energies by 0.01 eV on average (0.3% of their size, and 0.03 eV at most).", "host": {"name": "ordered Ta₄N₃", "structure": "Nb₄N₃ type, which is rock salt with ordered vacancies on a quarter of the nitrogen sites", "space_group": "I4/mmm (139)", "r²SCAN lattice constants, Å": [4.381, 4.381, 8.578], "r²SCAN bulk modulus, GPa": 324, "supercell": "112 sites, at least 12.26 Å from their images", "formation energy, eV per atom": {"r²SCAN": -1.06, "PBEsol": -1.1, "RPBE": -0.75, "optB86b-vdW": -1.09}, "r²SCAN mean Bader charges, e": {"Ta": 1.41, "N": -1.89}}, "sites": {"on the Ta site": {"solution energy, eV": {"against pure Ta": {"r²SCAN": 1.33, "PBEsol": 1.88, "RPBE": 1.34, "optB86b-vdW": 1.68}}, "agreement": "r²SCAN, PBEsol, RPBE and optB86b-vdW put it from 1.33 to 1.88 eV, a spread of 41% of r²SCAN's value.", "in r²SCAN": {"guest's nearest atoms' distances, Å": {"N": [2.23, 2.23, 2.23, 2.23, 2.73], "Ta": [2.76, 2.76, 2.76, 2.76]}, "guest's Bader charge, e": 0.63, "guest's Bader volume, Å³": 10.9, "guest's moment, μB": 2.97, "relaxation volume, Å³": -1.7, "those distances in the perfect crystal, Å": {"N": [2.2, 2.2, 2.2, 2.2, 2.3]}, "guest's distance from the site, Å": 0.33, "largest move of a host atom, Å": 0.09, "strain energy of the fixed cell, eV": 0.0, "atoms around the guest (x y z from it, Å)": "N 0.00 -2.17 0.50; N 0.00 2.17 0.50; N 2.17 0.00 0.50; N -2.17 0.00 0.50; N 0.00 0.00 2.73; Ta 0.00 -2.22 -1.65; Ta 2.22 0.00 -1.65; Ta -2.22 0.00 -1.65; Ta 0.00 2.22 -1.65; Ta 2.16 -2.16 0.64; Ta -2.16 -2.16 0.64; Ta 2.16 2.17 0.64; Ta -2.16 2.17 0.64; Ta 0.00 -2.16 2.63; Ta 2.16 0.00 2.63; Ta -2.16 0.00 2.63; Ta 0.00 2.16 2.63", "each Wyckoff site's energy over the lowest, with the quicker settings, eV": [["4c", 0.56], ["4e", 0.0]]}}, "on the N site": {"solution energy, eV": {"against pure N": {"r²SCAN": 6.09, "PBEsol": 5.74, "RPBE": 4.92, "optB86b-vdW": 5.6}}, "agreement": "r²SCAN, PBEsol, RPBE and optB86b-vdW put it from 4.92 to 6.09 eV, a spread of 19% of r²SCAN's value.", "in r²SCAN": {"guest's nearest atoms' distances, Å": {"Ta": [2.25, 2.25, 2.27, 2.27, 2.27, 2.27]}, "guest's Bader charge, e": -1.75, "guest's Bader volume, Å³": 14.0, "guest's moment, μB": 0.0, "relaxation volume, Å³": 10.8, "those distances in the perfect crystal, Å": {"Ta": [2.14, 2.14, 2.2, 2.2, 2.2, 2.2]}, "guest's distance from the site, Å": 0.0, "largest move of a host atom, Å": 0.12, "strain energy of the fixed cell, eV": 0.09, "atoms around the guest (x y z from it, Å)": "Ta 0.00 0.00 -2.25; Ta 0.00 0.00 2.25; Ta 0.00 -2.27 -0.07; Ta 0.00 2.27 -0.07; Ta 2.27 0.00 0.07; Ta -2.27 0.00 0.07; N 0.00 2.24 2.20; N -2.24 0.00 -2.20; N 2.24 0.00 -2.20; N 0.00 -2.24 2.20; N 2.24 2.23 0.00; N -2.24 2.24 0.00; N -2.24 -2.23 0.00; N 2.24 -2.24 0.00", "each Wyckoff site's energy over the lowest, with the quicker settings, eV": [["2a", 0.46], ["4d", 0.0]]}}, "added, as an interstitial": {"solution energy, eV": {"r²SCAN": 4.14, "PBEsol": 3.38, "RPBE": 3.55, "optB86b-vdW": 3.34}, "agreement": "r²SCAN, PBEsol, RPBE and optB86b-vdW put it from 3.34 to 4.14 eV, a spread of 19% of r²SCAN's value.", "in r²SCAN": {"form": "The guest lies off the sites, 1.99 Å from the nearest.", "guest's nearest atoms' distances, Å": {"Ta": [2.19, 2.19, 2.32, 2.32, 2.33, 2.33]}, "guest's Bader charge, e": -1.35, "guest's Bader volume, Å³": 12.9, "guest's moment, μB": 0.0, "relaxation volume, Å³": 11.4, "atoms around the guest (x y z from it, Å)": "Ta 0.00 0.00 -2.19; Ta 0.00 0.00 2.19; Ta 0.00 2.32 0.00; Ta -2.32 0.00 0.00; Ta 0.00 -2.33 0.00; Ta 2.33 0.00 0.00; N -2.21 0.00 2.16; N 0.00 -2.21 2.16; N 0.00 2.21 2.16; N 0.00 -2.21 -2.16; N 2.21 0.00 2.16; N 0.00 2.21 -2.16; N -2.21 0.00 -2.16; N 2.21 0.00 -2.16; N 2.20 -2.20 0.00; N -2.20 -2.20 0.00; N 2.20 2.20 0.00; N -2.20 2.20 0.00", "strain energy of the fixed cell, eV": 0.1}}}, "notes_on_the_results": {"doubts": ["In r²SCAN this ideal crystal would gain by forming vacancies at any chemical potentials, so a real one probably differs from it, and nothing is given for an equilibrium."]}, "run_times": ["r²SCAN relaxation of the perfect supercell, in our DFT code (112 atoms): 73 s on 16 vCPUs (AMD EPYC).", "r²SCAN single points at the full cutoff, on the fine mesh with a search for lower electronic states, and on the coarse mesh, in our DFT code (112 atoms): 1,028 s on 16 vCPUs (AMD EPYC).", "single points in PBEsol, RPBE, optB86b-vdW, in our DFT code (112 atoms): 108 s on 8 vCPUs (AMD EPYC).", "relaxations of a reference crystal or molecule in each functional, in our DFT code, 8 runs (1 to 7 atoms): 5 to 128 s each on 8 vCPUs (AMD EPYC).", "a search for single sites' forms with the learned potential PET-MAD-S 1.6, which only proposes structures, 2 runs (112 atoms): 265 to 305 s each on 4 vCPUs (AMD EPYC).", "r²SCAN relaxations of one site, in our DFT code, 2 runs (112 atoms): 654 to 812 s each on 8 vCPUs (AMD EPYC 9755).", "r²SCAN single points at the full cutoff, on the fine mesh with a search for lower electronic states, and on the coarse mesh, in our DFT code, 4 runs (112 to 113 atoms): 32 to 49 s each on one H100.", "single points in PBEsol, RPBE, optB86b-vdW, in our DFT code, 3 runs (112 to 113 atoms): 19 to 27 s each on one H100.", "a search for forms and paths with the learned potential PET-MAD-S 1.6, which only proposes structures, 2 runs (113 atoms): 2,215 to 4,128 s each on 8 vCPUs (AMD EPYC).", "a stretch of the search for the lowest path, which is many r²SCAN relaxations and elastic bands, in our DFT code, 2 runs (113 atoms): 441 to 498 s each on one H100."]}